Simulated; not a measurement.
{"series": "Wet etching by HF with H₃O⁺, with 3 further water molecules: Si(SiH₃)–H, with H or OH on the centre", "what_changes": "the number of OH groups on the centre", "about": "These values are gathered from the members' own records, and the series may have further members that aren't given here. A pair of members is compared in the methods that have both. The methods disagree on it if two put it in opposite orders, each by more than any stated margin, and it's otherwise too close to tell if one is within that margin. Signs are counted likewise. A percentage is null where the mean size is within the margin. Agreement between methods doesn't show that they're right.", "quantities": [{"quantity": "the free-energy barrier at 25 °C, in kJ/mol, as the largest rise from the separate reactants, their complex or an intermediate", "methods_and_checks": ["Each cluster is a free molecule, whose name gives the bond that breaks after a dash, or as atoms 1 and 2 of its SMILES, and one step's rate isn't a film's etch rate. The functionals' values are def2-TZVPD single points by PySCF 2.15.1, in SMD water unless another continuum is named, on B3LYP-D4's structures, which a learned potential proposed, and with B3LYP-D4's vibrations. Any CCSD(T) is Psi4 1.11's DLPNO, with MP2's correction to the basis limit and ωB97M-V's solvation. The separate reactants are the cluster alone, and the etchant with its waters, each at 1 mol/L but for water, which is pure. Every method's barrier is along the path whose top is the lowest found by ωB97M-V, though it may start from a minimum beside that path, and every method's highest free energy is on that same path, which needn't be the lowest by the other methods. These calculations missed their check against measurements. ωB97M-V's barriers are 13 kJ/mol (17%) off on average for molecules in water, and order 49 of 53 clearly different pairs rightly, but its differences are about as far off as the measured ones are large. Against films' etch rates it's 27 kJ/mol (30%) off for Si, Ge and their compounds, and 44 (54%) too low for metals' oxides. It orders only 24 of 35 clear pairs of films rightly, and wrongly makes nitride faster than silica in dilute HF, and Ge slower than Si in H₂O₂.", "The etchant's parts start together, and the cost of bringing them together from a dilute bath is left out."], "members": [{"member": "SiH₂(SiH₃)–H", "note": "Direct. Its zero leaves out the coming together of HF and H₃O⁺ from a dilute bath, whose free energy is +21 kJ/mol by ωB97M-V at 1 mol/L, from three waters round each.", "ωB97M-V": 99.1, "PBE0-D3(BJ)": 95.5, "r²SCAN-D4": 88.2, "LC-ωPBE-D3(BJ)": 101.3, "CCSD(T)": 108.9, "ωB97M-V in C-PCM": 110.1}, {"member": "Si(SiH₃)(OH)₂–H", "note": "Associative. Its zero leaves out the coming together of HF and H₃O⁺ from a dilute bath, whose free energy is +21 kJ/mol by ωB97M-V at 1 mol/L, from three waters round each.", "ωB97M-V": 67.5, "PBE0-D3(BJ)": 62.2, "r²SCAN-D4": 49.5, "LC-ωPBE-D3(BJ)": 73.0, "CCSD(T)": 72.9, "ωB97M-V in C-PCM": 74.8}], "agreement": {"margin": 4.0, "all methods": {"on_each_member's_sign": {"agree": 2, "disagree": 0}, "on_each_pair's_order": {"agree": 1, "disagree": 0}}, "PBE0-D3(BJ) against ωB97M-V": {"on_each_member's_sign": {"agree": 2, "disagree": 0}, "on_each_pair's_order": {"agree": 1, "disagree": 0}, "mean_difference": -4.45, "mean_absolute_difference_as_percent_of_the_mean_size": 5.3, "mean_absolute_difference_in_changes_between_members_as_percent_of_their_mean_size": 5.4}, "r²SCAN-D4 against ωB97M-V": {"on_each_member's_sign": {"agree": 2, "disagree": 0}, "on_each_pair's_order": {"agree": 1, "disagree": 0}, "mean_difference": -14.4, "mean_absolute_difference_as_percent_of_the_mean_size": 17.3, "mean_absolute_difference_in_changes_between_members_as_percent_of_their_mean_size": 22.5}, "LC-ωPBE-D3(BJ) against ωB97M-V": {"on_each_member's_sign": {"agree": 2, "disagree": 0}, "on_each_pair's_order": {"agree": 1, "disagree": 0}, "mean_difference": 3.85, "mean_absolute_difference_as_percent_of_the_mean_size": 4.6, "mean_absolute_difference_in_changes_between_members_as_percent_of_their_mean_size": 10.4}, "CCSD(T) against ωB97M-V": {"on_each_member's_sign": {"agree": 2, "disagree": 0}, "on_each_pair's_order": {"agree": 1, "disagree": 0}, "mean_difference": 7.6, "mean_absolute_difference_as_percent_of_the_mean_size": 9.1, "mean_absolute_difference_in_changes_between_members_as_percent_of_their_mean_size": 13.9}, "ωB97M-V in C-PCM against ωB97M-V": {"on_each_member's_sign": {"agree": 2, "disagree": 0}, "on_each_pair's_order": {"agree": 1, "disagree": 0}, "mean_difference": 9.15, "mean_absolute_difference_as_percent_of_the_mean_size": 11.0, "mean_absolute_difference_in_changes_between_members_as_percent_of_their_mean_size": 11.7}}}, {"quantity": "the path's highest free energy above the separate reactants at 25 °C, in kJ/mol", "methods_and_checks": ["Each cluster is a free molecule, whose name gives the bond that breaks after a dash, or as atoms 1 and 2 of its SMILES, and one step's rate isn't a film's etch rate. The functionals' values are def2-TZVPD single points by PySCF 2.15.1, in SMD water unless another continuum is named, on B3LYP-D4's structures, which a learned potential proposed, and with B3LYP-D4's vibrations. Any CCSD(T) is Psi4 1.11's DLPNO, with MP2's correction to the basis limit and ωB97M-V's solvation. The separate reactants are the cluster alone, and the etchant with its waters, each at 1 mol/L but for water, which is pure. Every method's barrier is along the path whose top is the lowest found by ωB97M-V, though it may start from a minimum beside that path, and every method's highest free energy is on that same path, which needn't be the lowest by the other methods. These calculations missed their check against measurements. ωB97M-V's barriers are 13 kJ/mol (17%) off on average for molecules in water, and order 49 of 53 clearly different pairs rightly, but its differences are about as far off as the measured ones are large. Against films' etch rates it's 27 kJ/mol (30%) off for Si, Ge and their compounds, and 44 (54%) too low for metals' oxides. It orders only 24 of 35 clear pairs of films rightly, and wrongly makes nitride faster than silica in dilute HF, and Ge slower than Si in H₂O₂.", "The etchant's parts start together, and the cost of bringing them together from a dilute bath is left out."], "members": [{"member": "SiH₂(SiH₃)–H", "ωB97M-V": 99.1, "PBE0-D3(BJ)": 95.5, "r²SCAN-D4": 88.2, "LC-ωPBE-D3(BJ)": 101.3, "CCSD(T)": 108.9, "ωB97M-V in C-PCM": 110.1}, {"member": "Si(SiH₃)(OH)₂–H", "ωB97M-V": 67.5, "PBE0-D3(BJ)": 62.2, "r²SCAN-D4": 49.5, "LC-ωPBE-D3(BJ)": 73.0, "CCSD(T)": 72.9, "ωB97M-V in C-PCM": 74.8}], "agreement": {"margin": 4.0, "all methods": {"on_each_member's_sign": {"agree": 2, "disagree": 0}, "on_each_pair's_order": {"agree": 1, "disagree": 0}}, "PBE0-D3(BJ) against ωB97M-V": {"on_each_member's_sign": {"agree": 2, "disagree": 0}, "on_each_pair's_order": {"agree": 1, "disagree": 0}, "mean_difference": -4.45, "mean_absolute_difference_as_percent_of_the_mean_size": 5.3, "mean_absolute_difference_in_changes_between_members_as_percent_of_their_mean_size": 5.4}, "r²SCAN-D4 against ωB97M-V": {"on_each_member's_sign": {"agree": 2, "disagree": 0}, "on_each_pair's_order": {"agree": 1, "disagree": 0}, "mean_difference": -14.4, "mean_absolute_difference_as_percent_of_the_mean_size": 17.3, "mean_absolute_difference_in_changes_between_members_as_percent_of_their_mean_size": 22.5}, "LC-ωPBE-D3(BJ) against ωB97M-V": {"on_each_member's_sign": {"agree": 2, "disagree": 0}, "on_each_pair's_order": {"agree": 1, "disagree": 0}, "mean_difference": 3.85, "mean_absolute_difference_as_percent_of_the_mean_size": 4.6, "mean_absolute_difference_in_changes_between_members_as_percent_of_their_mean_size": 10.4}, "CCSD(T) against ωB97M-V": {"on_each_member's_sign": {"agree": 2, "disagree": 0}, "on_each_pair's_order": {"agree": 1, "disagree": 0}, "mean_difference": 7.6, "mean_absolute_difference_as_percent_of_the_mean_size": 9.1, "mean_absolute_difference_in_changes_between_members_as_percent_of_their_mean_size": 13.9}, "ωB97M-V in C-PCM against ωB97M-V": {"on_each_member's_sign": {"agree": 2, "disagree": 0}, "on_each_pair's_order": {"agree": 1, "disagree": 0}, "mean_difference": 9.15, "mean_absolute_difference_as_percent_of_the_mean_size": 11.0, "mean_absolute_difference_in_changes_between_members_as_percent_of_their_mean_size": 11.7}}}]}